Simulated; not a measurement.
{"formula": "Y5IrIn2", "space_group": "Pnma", "property": "Bader charges", "method": {"name": "r²SCAN, with Bader's analysis of the density", "program": "our DFT code", "known_error": "In our tests on over 100 crystals, our DFT code's and VASP's mean charges of an element differed by 0.01 e in the median, and by about 0.3 e at most, in perchlorates, where our DFT code's match a calculation with all the electrons."}, "notes": ["Sites are numbered by element in the order of the structure's list, and are given only where an element's atoms differ by 0.05 e or more.", "A Bader charge is not an oxidation state: in a salt it's usually smaller, and in an alloy it also counts how the atoms share the space.", "Our own script averages the atoms' charges, and gives any maximum of the density on a bond between two like atoms of a non-metal or metalloid to those atoms.", "Electrons between the atoms, as in an electride, count as an atom's unless the density has a maximum there.", "The values leave out spin–orbit coupling."], "structure": {"cell": {"a": 12.52, "b": 9.367, "c": 7.445}, "sites": [["Y", "4c", -0.0003, 0.25, 0.0415], ["Y", "4c", 0.1952, 0.25, 0.6121], ["Y", "4c", 0.2776, 0.25, 0.1388], ["Y", "8d", 0.0775, 0.5294, 0.3224], ["Ir", "4c", -0.0004, 0.25, 0.429], ["In", "8d", 0.1638, 0.002, 0.9056]], "relaxed_in": "r²SCAN", "starting_structure": "a guess, made by putting other elements into another crystal's structure, and relaxing or resizing it with learned potentials"}, "values": {"mean_charges_e": {"Y": 1.46, "Ir": -3.01, "In": -2.13}, "charges_of_unlike_sites_e": {"Y1": 1.34, "Y2": 1.53, "Y3": 1.48, "Y4": 1.46}, "mean_basin_volumes_Å3": {"Y": 18.9, "Ir": 40.1, "In": 41.9}}, "ground_state": {"method": "r²SCAN", "program": "our DFT code", "energy_above_hull_meV_per_atom": 0, "magnetic_order": "none"}, "run_times": {"this_property": ["Our DFT code, r²SCAN single point with Bader charges (32 atoms, 120 k-points): 62 s on 16 vCPUs (Intel Xeon)."]}}